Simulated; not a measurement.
{"formula": "La3RuPt2Sn3", "space_group": "P-62m", "property": "orbital make-up of the electronic states", "method": {"name": "r²SCAN, with Löwdin's projections of the states", "program": "our DFT code", "known_error": "In our tests on 61 crystals, our DFT code and VASP agreed within 0.05 eV on a centre and 1 point on a share nine times in ten, but another choice of orbitals often changes a share by 10 to 60% of itself, and typically moves a centre by 0.1 eV, or by 0.3 for an early metal's d and 0.7 for a metal's p."}, "notes": ["Our DFT code projects the states on free atoms' orbitals, made orthogonal by Löwdin's method, and our own script averages over energy, so counts and shares are approximate.", "A shell's centre is the mean energy of the middle 80% of its filled states, over all its element's atoms, and its marks are the means around their 10% and 90% points. Its count includes its share of the bonds, so a formally empty shell has one too.", "Energies are from the Fermi level, and states are counted down to −12 eV, or −17 for La 5d, Sn 5s and Sn 5p. A shell may have gaps between its marks, so its centre is a mean and needn't be a level. Weight in a distant band can pull a mark far out, and the centre too.", "Densities of states are of both spins, and are converged to about 5%, except beside narrow peaks and in dips. Those at the Fermi level are averaged over about 0.1 eV, so beside a steep edge they take in its tail.", "The rest of the states lies in shells that aren't named, such as most elements' outer s, or in no orbital, as between the atoms. Most metals' empty p shells aren't projected on, so their neighbours' counts and shares take in part of that weight.", "The d shell of La is wide enough to take in part of the neighbours' states, so its weight in the filled states and at the Fermi level can be too high.", "The f shell of La is empty in the free atom, so its count is mixed in from other states, and its weight in the filled states and at the Fermi level depends much on the projection.", "These states are calculated without spin–orbit coupling, which would split Pt 5d and Sn 5p."], "values": {"filled_shells": {"La 5d": {"electrons_per_atom": 2.2, "centre_eV": -2.54, "lower_mark_eV": -6.2, "upper_mark_eV": -0.3}, "La 4f": {"electrons_per_atom": 0.2, "centre_eV": -1.82, "lower_mark_eV": -3.9, "upper_mark_eV": -0.2}, "Ru 4d": {"electrons_per_atom": 7.5, "centre_eV": -1.65, "lower_mark_eV": -3.5, "upper_mark_eV": -0.5}, "Pt 5d": {"electrons_per_atom": 9.0, "centre_eV": -3.32, "lower_mark_eV": -4.1, "upper_mark_eV": -2.3}, "Sn 5s": {"electrons_per_atom": 1.3, "centre_eV": -7.4, "lower_mark_eV": -9.1, "upper_mark_eV": -3.1}, "Sn 5p": {"electrons_per_atom": 2.7, "centre_eV": -2.58, "lower_mark_eV": -5.6, "upper_mark_eV": -0.4}}, "states_at_the_fermi_level_per_eV_per_atom": 0.59, "mean_states_per_eV_per_atom_in_ranges_from_the_fermi_level": {"−1.5 to 0 eV": 0.76, "−0.3 to 0 eV": 0.74, "0 to 0.3 eV": 0.46, "0 to 1.5 eV": 0.42}, "shares_at_the_fermi_level_percent": {"La 5d": 34, "Sn 5p": 30, "Ru 4d": 15, "Pt 5d": 6, "La 4f": 5, "Sn 5s": 1, "the rest": 9}, "states_at_the_fermi_level_per_eV_per_atom_of_its_element": {"La 5d": 0.6, "La 4f": 0.086, "Ru 4d": 0.82, "Pt 5d": 0.16, "Sn 5s": 0.019, "Sn 5p": 0.54}}, "structure": {"cell": {"a": 7.612, "c": 4.235}, "sites": [["La", "3f", 0.4137, 0, 0], ["Ru", "1a", 0, 0, 0], ["Pt", "2d", "1/3", "2/3", 0.5], ["Sn", "3g", 0.7587, 0, 0.5]], "relaxed_in": "r²SCAN", "starting_structure": "a guess, made by putting other elements into another crystal's structure, and relaxing or resizing it with learned potentials"}, "ground_state": {"method": "r²SCAN", "program": "our DFT code", "energy_above_hull_meV_per_atom": 0, "magnetic_order": "none"}, "notes_on_the_results": {"notes": ["Within 1.5 eV of the Fermi level the density of states, per eV and atom and averaged over about 0.1 eV, is highest (0.95) at −0.50 eV. It stays above half of that from −1.88 to +0.13 eV, which reaches beyond those 1.5 eV. Within 1.5 eV of the Fermi level it is lowest (0.29) at +0.70 eV."]}, "run_times": {"this_property": ["Our DFT code, r²SCAN single point with density of states (9 atoms, 324 k-points, 1,600-point k-mesh for the density of states): 33 s on 16 vCPUs (AMD EPYC)."]}}